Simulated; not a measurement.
{"formula": "PdPTe", "space_group": "Pbcn", "property": "effective masses", "method": {"name": "r²SCAN+rVV10 without spin–orbit coupling or phonons, as the bare bands' conductivity masses, averaged over each edge's carriers at 300 K", "program": "The DFT code and BoltzTraP2 26.3.1"}, "notes": ["The layers lie in the bc plane.", "A carrier's mass is the harmonic mean over directions.", "The distance to the next band is the least at one k-point, among the states within 0.1 eV of the edge.", "Coordinates of k are in the reciprocal axes of the conventional cell.", "The remaining notes are on the crystal's structure and ground state.", "Without spin–orbit coupling, a narrow gap in r²SCAN+rVV10 of a compound of Sb, Te, Hg or Tl can be too wide as well as too narrow."], "caution": "Some of these results are doubtful; see the notes after them.", "structure": {"cell": {"a": 14.175, "b": 6.101, "c": 6.16}, "sites": [["Pd", "8d", 0.1042, 0.2317, 0.1441], ["P", "8d", 0.0753, 0.1144, 0.7884], ["Te", "8d", 0.1563, 0.3698, 0.5266]], "relaxed_in": "r²SCAN+rVV10", "starting_structure": "a guess, made by putting other elements into another crystal's structure, and relaxing or resizing it with learned potentials"}, "values": {"electron_mass_mₑ": 0.72, "electron_masses_by_direction_mₑ": {"along c": 0.43, "along b": 0.79, "along a": 1.6}, "electron_mass_within_layers_mₑ": 0.56, "electron_density_of_states_mass_mₑ": 1.1, "effective_density_of_conduction_states_at_300_K_per_cm3": 2.9e+19, "conduction_bottom_at": "near k = (0.22, 0, 0)", "distance_to_the_next_conduction_band_eV": 0.0, "hole_mass_mₑ": 0.79, "hole_masses_by_direction_mₑ": {"along a": 0.3, "along b": 3.8, "along c": 4.5}, "hole_mass_within_layers_mₑ": 4.1, "hole_density_of_states_mass_mₑ": 2.4, "effective_density_of_valence_states_at_300_K_per_cm3": 9.5e+19, "valence_top_at": "near k = (0, 0, 0.14)", "distance_to_the_next_valence_band_eV": 0.04}, "ground_state": {"method": "r²SCAN+rVV10", "program": "dft", "energy_above_hull_meV_per_atom": 87, "magnetic_order": "none"}, "notes_on_the_results": {"notes": ["HSE06 puts the conduction bottom at Γ, so the electrons' masses may differ from these.", "HSE06 puts the valence top at Γ, so the holes' masses may differ from these.", "The gap of these bands, 0.46 eV, is well under HSE06's with spin–orbit coupling, 0.92, so their edges may be other states than the real ones, or have other shapes.", "The remaining notes are on the crystal's structure and ground state.", "Learned potentials relaxed some other structures of this formula and put them higher, and DFT didn't calculate them, so one may still be lower."], "on_the_method": {"known_error": "These bands' gap is far from HSE06's, which our tests don't cover, and a light band's mass can then be off by a factor of two or more."}}, "run_times": {"this_property": ["r²SCAN+rVV10 single point with band energies, 7 runs (24 atoms, 48 k-points): from 8 s (bands at 2 k-points) to 84 s (bands at 163 k-points) on 16 vCPUs, summing to 6.3 min.", "BoltzTraP2, band interpolation and Boltzmann transport (24 atoms, 8 bands, 655 irreducible k-points): 9 s on 4 vCPUs (Intel Xeon).", "Together these used 1.7 vCPU-hours."]}}